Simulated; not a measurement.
{"series": "On CuBr(110), one Cu atom takes one NH₃ after another", "what_changes": "their number", "about": "These values are gathered from the members' own records, and the series may have further members that aren't given here. A pair of members is compared in the methods that have both. The methods disagree on it if two put it in opposite orders, each by more than any stated margin, and it's otherwise too close to tell if one is within that margin. Signs are counted likewise. A percentage is null where the mean size is within the margin. Agreement between methods doesn't show that they're right.", "quantities": [{"quantity": "the energy to take up the last ligand, in eV"}, {"quantity": "the energy for the atom to leave with its ligands, in eV"}, {"quantity": "the energy of the whole removal from this site, in eV"}, {"quantity": "the energy of the whole removal from the bulk crystal, in eV", "methods_and_checks": ["A model of a step in thermal atomic layer etching. Materials and reagents are varied systematically, so this pair needn't be a known or workable etch. Each value is the energy of its equation's right side less the left, so a large positive one is a very unfavourable step. What isn't in square brackets is a gas. Each gas is the one written molecule, though some would condense or form dimers, as those of Al and Ga do strongly. Plane-wave PAW DFT, with no zero-point terms. Learned potentials proposed the structures, r²SCAN+rVV10 converged them, and any other method is a single point on those. RPBE has no dispersion term, so can put a state that dispersion binds, as it does a large adsorbed molecule, far too high. This sort of step hasn't been checked against measurements on surfaces. With two or more ligands on the atom, one search alone can miss a far lower form. "], "agreement": {"margin": 0.03, "all methods but RPBE": {"on_each_pair's_order": {"agree": 1, "disagree": 0}}, "all methods": {"on_each_pair's_order": {"agree": 0, "disagree": 0, "too_close_to_tell": 1}}, "HSE06-D3(BJ) against r²SCAN+rVV10": {"on_each_pair's_order": {"agree": 1, "disagree": 0}, "mean_difference": 0.26, "mean_absolute_difference_as_percent_of_the_mean_size": 61.9}, "rev-vdW-DF2 against r²SCAN+rVV10": {"on_each_pair's_order": {"agree": 1, "disagree": 0}, "mean_difference": -0.185, "mean_absolute_difference_as_percent_of_the_mean_size": 44.0}, "ωB97M-V against r²SCAN+rVV10": {"on_each_pair's_order": {"agree": 1, "disagree": 0}, "mean_difference": 0.015, "mean_absolute_difference_as_percent_of_the_mean_size": 8.3}, "RPBE against r²SCAN+rVV10": {"on_each_pair's_order": {"agree": 0, "disagree": 0, "too_close_to_tell": 1}, "mean_difference": -0.675, "mean_absolute_difference_as_percent_of_the_mean_size": 160.7}}}]}